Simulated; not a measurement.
{"series": "Single impacts of Ar at 15 eV on amorphous Si₃N₄, along the normal, aimed at a point 0.1 Å from the highest atom of the first element in the host's formula", "what_changes": "the surface's ending or coverage, and with it the atoms at the aim", "about": "These values are gathered from the members' own records, and the series may have further members that aren't given here. A pair of members is compared in the methods that have both. The methods disagree on it if two put it in opposite orders, each by more than any stated margin, and it's otherwise too close to tell if one is within that margin. Signs are counted likewise. A percentage is null where the mean size is within the margin. Agreement between methods doesn't show that they're right.", "quantities": [{"quantity": "the share of its energy that the projectile takes away, in %", "methods_and_checks": ["Each value is from one trajectory of a neutral atom into a slab at rest, by Born–Oppenheimer dynamics in VASP in the functional that is named. It hasn't been checked against measurements. The periodic cells are small, which can change what leaves and the damage. Such cells were tested against much larger ones with Ar, on a learned potential. Where either cell lost an atom off its top, both lost as many in about 70%. The counts of broken bonds differed by 28% of their mean. Bonds are judged by distance."], "members": [{"member": "a rearranged form of amorphous Si₃N₄ with F and NH", "note": "In r²SCAN: The Ar is reflected, and keeps 1.95 eV (13.0% of its energy). Nothing else leaves within 324 fs. No bond is left broken or new.", "r²SCAN": 13.0}, {"member": "a rearranged form of amorphous Si₃N₄ with NH₂ and NH", "note": "In r²SCAN: The Ar is reflected, and keeps 3.01 eV (20.0% of its energy). Nothing else leaves within 252 fs. No bond is left broken or new. Its own record lists a doubt.", "r²SCAN": 20.0}]}, {"quantity": "the projectile's greatest depth beneath the top layer of Si atoms, in Å", "methods_and_checks": ["Each value is from one trajectory of a neutral atom into a slab at rest, by Born–Oppenheimer dynamics in VASP in the functional that is named. It hasn't been checked against measurements. That layer's height is the one above which the slab at rest has about one such atom per 30 Å²."], "members": [{"member": "a rearranged form of amorphous Si₃N₄ with F and NH", "note": "Its highest Si, which is bonded to 3 N and 1 F, lies 0.5 Å above that layer, and its highest atom of any kind 2.0 Å.", "r²SCAN": -2.17}, {"member": "a rearranged form of amorphous Si₃N₄ with NH₂ and NH", "note": "Its highest Si, which is bonded to 4 N, lies 1.3 Å above that layer, and its highest atom of any kind 3.6 Å. Its own record lists a doubt.", "r²SCAN": -2.97}]}, {"quantity": "the greatest kinetic energy of any of the slab's atoms, in eV", "methods_and_checks": ["Each value is from one trajectory of a neutral atom into a slab at rest, by Born–Oppenheimer dynamics in VASP in the functional that is named. It hasn't been checked against measurements."], "members": [{"member": "a rearranged form of amorphous Si₃N₄ with F and NH", "r²SCAN": 7.14}, {"member": "a rearranged form of amorphous Si₃N₄ with NH₂ and NH", "note": "Its own record lists a doubt.", "r²SCAN": 6.52}]}, {"quantity": "the potential energy at the step with the greatest force on the projectile, in eV", "methods_and_checks": ["Single points in VASP on structures from one r²SCAN trajectory for each member, counted from the slab at rest and the projectile far away. All the methods share those structures, and what an impact leaves is partly chance, so their agreement doesn't make a jump between members a trend. No such energy has been checked against a measurement."], "members": [{"member": "a rearranged form of amorphous Si₃N₄ with F and NH", "r²SCAN": 4.98, "r²SCAN+rVV10": 4.89, "PBEsol": 4.74, "RPBE": 5.33}, {"member": "a rearranged form of amorphous Si₃N₄ with NH₂ and NH", "note": "Its own record lists a doubt.", "r²SCAN": 5.07, "r²SCAN+rVV10": 4.99, "PBEsol": 4.72, "RPBE": 5.35}], "agreement": {"margin": 0.2, "all methods": {"on_each_member's_sign": {"agree": 2, "disagree": 0}, "on_each_pair's_order": {"agree": 0, "disagree": 0, "too_close_to_tell": 1}}, "r²SCAN+rVV10 against r²SCAN": {"on_each_member's_sign": {"agree": 2, "disagree": 0}, "on_each_pair's_order": {"agree": 0, "disagree": 0, "too_close_to_tell": 1}, "mean_difference": -0.085, "mean_absolute_difference_as_percent_of_the_mean_size": 1.7, "mean_absolute_difference_in_changes_between_members_as_percent_of_their_mean_size": null}, "PBEsol against r²SCAN": {"on_each_member's_sign": {"agree": 2, "disagree": 0}, "on_each_pair's_order": {"agree": 0, "disagree": 0, "too_close_to_tell": 1}, "mean_difference": -0.295, "mean_absolute_difference_as_percent_of_the_mean_size": 5.9, "mean_absolute_difference_in_changes_between_members_as_percent_of_their_mean_size": null}, "RPBE against r²SCAN": {"on_each_member's_sign": {"agree": 2, "disagree": 0}, "on_each_pair's_order": {"agree": 0, "disagree": 0, "too_close_to_tell": 1}, "mean_difference": 0.315, "mean_absolute_difference_as_percent_of_the_mean_size": 6.3, "mean_absolute_difference_in_changes_between_members_as_percent_of_their_mean_size": null}}}]}